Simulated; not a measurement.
{"series": "Single impacts of He on bare W(100), along the normal, aimed at point 3 of an evenly scattered sequence", "what_changes": "the impact's energy", "about": "These values are gathered from the members' own records, and the series may have further members that aren't given here. A pair of members is compared in the methods that have both. The methods disagree on it if two put it in opposite orders, each by more than any stated margin, and it's otherwise too close to tell if one is within that margin. Signs are counted likewise. A percentage is null where the mean size is within the margin. Agreement between methods doesn't show that they're right.", "quantities": [{"quantity": "the projectile's greatest depth beneath the host's highest atom, in Å", "methods_and_checks": ["Each value is from one trajectory of a neutral atom into a slab at rest, by Born–Oppenheimer dynamics in VASP in the functional that is named. In r²SCAN this method passed our check against measured scattering and trapping of noble gases on Pt and W, which doesn't test damage or sputtering."], "members": [{"member": "8 eV", "r²SCAN": 1.61}, {"member": "15 eV", "r²SCAN": 6.83}, {"member": "25 eV", "note": "Its own record lists a doubt.", "r²SCAN": 5.95}]}, {"quantity": "the greatest kinetic energy of any of the slab's atoms, in eV", "methods_and_checks": ["Each value is from one trajectory of a neutral atom into a slab at rest, by Born–Oppenheimer dynamics in VASP in the functional that is named. In r²SCAN this method passed our check against measured scattering and trapping of noble gases on Pt and W, which doesn't test damage or sputtering."], "members": [{"member": "8 eV", "r²SCAN": 0.66}, {"member": "15 eV", "r²SCAN": 1.07}, {"member": "25 eV", "note": "Its own record lists a doubt.", "r²SCAN": 3.5}]}, {"quantity": "the potential energy at the step with the greatest force on the projectile, in eV", "methods_and_checks": ["Single points in VASP on structures from one r²SCAN trajectory for each member, counted from the slab at rest and the projectile far away. All the methods share those structures, and what an impact leaves is partly chance, so their agreement doesn't make a jump between members a trend. No such energy has been checked against a measurement."], "members": [{"member": "8 eV", "r²SCAN": 3.2, "r²SCAN+rVV10": 3.15, "PBEsol": 2.93, "RPBE": 3.54}, {"member": "15 eV", "r²SCAN": 12.84, "r²SCAN+rVV10": 12.78, "PBEsol": 12.33, "RPBE": 13.32}, {"member": "25 eV", "note": "Its own record lists a doubt.", "r²SCAN": 19.35, "r²SCAN+rVV10": 19.3, "PBEsol": 18.76, "RPBE": 19.8}], "agreement": {"margin": 0.2, "all methods": {"on_each_member's_sign": {"agree": 3, "disagree": 0}, "on_each_pair's_order": {"agree": 3, "disagree": 0}}, "r²SCAN+rVV10 against r²SCAN": {"on_each_member's_sign": {"agree": 3, "disagree": 0}, "on_each_pair's_order": {"agree": 3, "disagree": 0}, "mean_difference": -0.0533, "mean_absolute_difference_as_percent_of_the_mean_size": 0.5, "mean_absolute_difference_in_changes_between_members_as_percent_of_their_mean_size": 0.1}, "PBEsol against r²SCAN": {"on_each_member's_sign": {"agree": 3, "disagree": 0}, "on_each_pair's_order": {"agree": 3, "disagree": 0}, "mean_difference": -0.457, "mean_absolute_difference_as_percent_of_the_mean_size": 3.9, "mean_absolute_difference_in_changes_between_members_as_percent_of_their_mean_size": 2.0}, "RPBE against r²SCAN": {"on_each_member's_sign": {"agree": 3, "disagree": 0}, "on_each_pair's_order": {"agree": 3, "disagree": 0}, "mean_difference": 0.423, "mean_absolute_difference_as_percent_of_the_mean_size": 3.6, "mean_absolute_difference_in_changes_between_members_as_percent_of_their_mean_size": 0.9}}}, {"quantity": "the lasting energy of the relaxed slab and of all that left it, in eV", "methods_and_checks": ["Single points in VASP on structures from one r²SCAN trajectory for each member, counted from the slab at rest and the projectile far away. All the methods share those structures, and what an impact leaves is partly chance, so their agreement doesn't make a jump between members a trend. No such energy has been checked against a measurement. The periodic cells are small, which can change what leaves and the damage. Such cells were tested against much larger ones with Ar, on a learned potential. Where either cell lost an atom off its top, both lost as many in about 70%. The counts of broken bonds differed by 28% of their mean. Bonds are judged by distance."], "members": [{"member": "8 eV", "note": "No bond is left broken or new."}, {"member": "15 eV", "note": "One k-point couples the damage to its periodic images, so each method's value includes +0.08 eV, by which a shifted 2×2 mesh changes r²SCAN's on the same structures.", "r²SCAN": 6.23, "r²SCAN+rVV10": 6.19, "PBEsol": 5.86, "RPBE": 6.52}, {"member": "25 eV", "note": "One k-point couples the damage to its periodic images, so each method's value includes +0.07 eV, by which a shifted 2×2 mesh changes r²SCAN's on the same structures. Its own record lists a doubt.", "r²SCAN": 6.04, "r²SCAN+rVV10": 6.02, "PBEsol": 5.69, "RPBE": 6.22}], "agreement": {"margin": 0.3, "all methods": {"on_each_member's_sign": {"agree": 2, "disagree": 0}, "on_each_pair's_order": {"agree": 0, "disagree": 0, "too_close_to_tell": 1}}, "r²SCAN+rVV10 against r²SCAN": {"on_each_member's_sign": {"agree": 2, "disagree": 0}, "on_each_pair's_order": {"agree": 0, "disagree": 0, "too_close_to_tell": 1}, "mean_difference": -0.03, "mean_absolute_difference_as_percent_of_the_mean_size": 0.5, "mean_absolute_difference_in_changes_between_members_as_percent_of_their_mean_size": null}, "PBEsol against r²SCAN": {"on_each_member's_sign": {"agree": 2, "disagree": 0}, "on_each_pair's_order": {"agree": 0, "disagree": 0, "too_close_to_tell": 1}, "mean_difference": -0.36, "mean_absolute_difference_as_percent_of_the_mean_size": 5.9, "mean_absolute_difference_in_changes_between_members_as_percent_of_their_mean_size": null}, "RPBE against r²SCAN": {"on_each_member's_sign": {"agree": 2, "disagree": 0}, "on_each_pair's_order": {"agree": 0, "disagree": 0, "too_close_to_tell": 1}, "mean_difference": 0.235, "mean_absolute_difference_as_percent_of_the_mean_size": 3.8, "mean_absolute_difference_in_changes_between_members_as_percent_of_their_mean_size": null}}}]}